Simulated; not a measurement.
{"formula": "LaCrSi2", "space_group": "Cmcm", "property": "magnetocrystalline anisotropy and orbital moments", "method": {"name": "r²SCAN with spin–orbit coupling, in the projected form, by second variation, summed by tetrahedra", "program": "dft", "known_error": "On 20 ferromagnetic metals in our tests, given their measured structures and orders, it had the measured easy direction for 16 and the anisotropy constant within a factor of two for 10, but another order can reverse its sign. r²SCAN has no unique form for spins that can tilt. On 60 random magnets with small cells, in the DFT code but with smearing, older PAW data and coarser k-meshes, the spin–orbit part in its multicollinear form, which we trust less, differed from the projected form's by a median of 21%, and had the other sign for 6. In the projected form, second variation came within 10% of self-consistent runs for 56 of the 58 of those that had both."}, "notes": ["In the calculated order, spins are opposed in all of the Cr–Cr pairs at 2.99 Å and in none at 4.18 Å. The real crystal's pattern can be another.", "The anisotropy is for 0 K, and includes the dipolar energy. We haven't tested the orbital moments against measurements.", "The remaining notes are on the crystal's structure and ground state.", "r²SCAN can give a metal moments that are too large, or that the real one lacks, and can choose the wrong order."], "caution": "Some of these results are doubtful; see the notes after them.", "values": {"anisotropy_constant_MJ_per_m3": 0.12, "anisotropy_energy_meV_per_magnetic_atom": 0.059, "easy_axis": "b", "hard_axis": "c", "direction_is_clear_of_the_k_point_error": true, "orbital_moments_μB": {"spins along b": {"La": 0.0, "Cr": -0.015}, "spins along a": {"La": -0.004, "Cr": -0.017}}}, "structure": {"cell": {"a": 4.288, "b": 17.66, "c": 4.175}, "sites": [["La", "4c", 0, 0.1001, 0.25], ["Cr", "4c", 0, 0.7506, 0.25], ["Si", "4c", 0, 0.3294, 0.25], ["Si", "4c", 0, 0.4664, 0.25]], "relaxed_in": "r²SCAN", "starting_structure": "a guess, made by putting other elements into another crystal's structure, and relaxing or resizing it with learned potentials"}, "ground_state": {"method": "r²SCAN", "program": "dft", "energy_above_hull_meV_per_atom": 0, "magnetic_order": "antiferromagnetic"}, "notes_on_the_results": {"notes": ["Spin–orbit coupling is added to the collinear state by second variation. In r²SCAN the spin moments within atomic spheres are Cr ±3.17 μB.", "The easiest direction is b. Spins along a cost 0.059 meV per magnetic atom more, and along c, the hardest, 0.085. The barrier between the first two is K = 0.120 MJ/m³, to within about 0.008 from the k-points and how they are summed.", "In meV per magnetic atom, the energy along a less that along b is made of −0.001 from spin–orbit coupling in second variation with smearing, +0.008 from removing the smearing and +0.053 from the dipolar fields between the atoms (without a sample's shape). Half the change in each element's spin–orbit energy is La +0.030, Cr −0.023, Si −0.009. That splits what two elements cause together equally between them, and would add up to the first part if second order were exact. The shares leave out what removing the smearing adds, so they are at best a rough guide to which element causes the anisotropy.", "Orbital moments are means over a site's atoms, projected on orthogonalised (Löwdin) atomic orbitals, in second variation, and positive where parallel to the atom's spin.", "The elements' parts nearly cancel, so second variation may be far off a self-consistent result.", "The dipolar part is summed over the spin density of the run without spin–orbit coupling. It leaves out each atom's field on itself, taking an atom to be all the points that lie nearest to it. With touching spheres as the atoms, it would be +0.056 meV per magnetic atom, in place of +0.053.", "In its projected form, r²SCAN sees the spin density only along the direction that is being tested, so a tilt of the spins away from that direction has no exchange field.", "The finest k-mesh has 1,344 points. The directions' energies are summed on it by tetrahedra, which have no smearing but converge more slowly with the k-mesh. The density, the spin and orbital moments and the elements' shares have a Gaussian smearing of 0.1 eV. The PAW data and the cutoff, of 528 eV, are the defaults of the DFT code."]}, "run_times": {"this_property": ["r²SCAN single point (16 atoms, 168 k-points, spin-polarised): 25 s on 8 vCPUs (Intel Xeon).", "NumPy and SciPy, dipolar sum over the spin density: 6 s on 8 vCPUs (Intel Xeon).", "r²SCAN single point with force-theorem magnetic anisotropy, continued from the converged state (16 atoms, 168 k-points, 1,344-point k-mesh for the non-self-consistent bands, spin-polarised): 4.3 min on 8 vCPUs (Intel Xeon).", "Together these used 39 vCPU-minutes."]}}